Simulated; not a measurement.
{"formula": "Y4PdSi3", "space_group": "Pmm2", "property": "Bader charges", "method": {"name": "r²SCAN, with Bader's analysis of the density", "program": "our DFT code", "known_error": "In our tests on over 100 crystals, our DFT code's and VASP's mean charges of an element differed by 0.01 e in the median, and by about 0.3 e at most, in perchlorates, where our DFT code's match a calculation with all the electrons."}, "notes": ["Sites are numbered by element in the order of the structure's list, and are given only where an element's atoms differ by 0.05 e or more.", "A Bader charge is not an oxidation state: in a salt it's usually smaller, and in an alloy it also counts how the atoms share the space.", "Our own script averages the atoms' charges, and gives any maximum of the density on a bond between two like atoms of a non-metal or metalloid to those atoms.", "Electrons between the atoms, as in an electride, count as an atom's unless the density has a maximum there."], "caution": "The crystal's structure or ground state is in some doubt; see the notes after the results.", "structure": {"cell": {"a": 3.918, "b": 4.22, "c": 10.762}, "sites": [["Y", "1a", 0, 0, 0], ["Y", "1b", 0, 0.5, 0.4961], ["Y", "1c", 0.5, 0, 0.2799], ["Y", "1d", 0.5, 0.5, 0.7764], ["Pd", "1a", 0, 0, 0.7154], ["Si", "1b", 0, 0.5, 0.2125], ["Si", "1c", 0.5, 0, 0.5597], ["Si", "1d", 0.5, 0.5, 0.0689]], "relaxed_in": "r²SCAN", "starting_structure": "a guess, made by putting other elements into a known structure and scaling its cell"}, "values": {"mean_charges_e": {"Y": 1.58, "Pd": -1.82, "Si": -1.5}, "charges_of_unlike_sites_e": {"Y1": 1.57, "Y2": 1.58, "Y3": 1.54, "Y4": 1.64, "Si1": -1.49, "Si2": -1.55, "Si3": -1.47}, "mean_basin_volumes_Å3": {"Y": 16.8, "Pd": 29.4, "Si": 27.2}}, "ground_state": {"method": "r²SCAN", "program": "our DFT code", "energy_above_hull_meV_per_atom": 29, "magnetic_order": "ferromagnetic", "kind_of_order_is_decided_in_this_method": false}, "notes_on_the_results": {"notes": ["The remaining notes are on the crystal's structure and ground state.", "DFT often gives a metal weak moments that the real one lacks, so this one's may not be real."]}, "run_times": {"this_property": ["Our DFT code, r²SCAN single point with Bader charges (8 atoms, 528 k-points, spin-polarised): 45 s on 16 vCPUs (AMD EPYC)."]}}